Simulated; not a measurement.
{"material": "F-43m GaAs(110) on P-42m AgIn₅Se₈(001)", "family": "junctions of semiconductors and insulators", "design": {"substrate": "AgIn5Se8", "film": "GaAs", "fit": 1}, "method": "One abrupt interface between two stoichiometric slabs in vacuum, at 0 K, with the film strained to the substrate. Indices are on the axes of each space group's standard setting. Each crystal was relaxed beforehand in r²SCAN+rVV10 in VASP. The learned potential PET-MAD ranked its faces and endings, and with D3 chose the arrangement, and but for magnetic metals and some other magnets set the film's thinning and inner displacements and each slab's far face, which DFT holds as they are. r²SCAN+rVV10 in our DFT code (PAW, 480 eV, dipole correction) relaxed up to 6 Å on each side of the interface, and the same atoms of each slab alone, for up to three pairs of endings. The values are those of the pair with the highest work of separation less the cost of its two cuts, which is the potential's less what the bare slabs gain in DFT. Band edges are those of the unstrained bulk crystals in HSE06, plus any spin–orbit shift from r²SCAN in VASP, lined up by the atoms' potentials in each slab's middle, and followed to the interface along any field there.", "check_against_measurements": {"summary": "The valence offsets were compared with published measurements on 103 pairs, whatever face was measured, and the conduction offsets on 40, many of them derived from measured gaps. They were 0.91 and 0.93 eV off (root mean square). Half of the valence offsets were within 0.38 eV, but 19 missed by over 1 eV, and the worst by 3.9 eV. Sorted afterwards, those with a face that is said to be made neutral by a partly filled plane, or with a warning of a field, did no better than predicting no change, and those with a gap of over 6 eV were about 1.2 eV off. The work and the dipole are unchecked. About a fifth of the library was added after this comparison: most of its magnets, ordered alloys and semimetals, every crystal of over 24 atoms, and those with Pr, Nd or a noble gas.", "properties": {"valence offset": {"bar": "missed, with a mean error in a change of 0.92 eV, against a bar of 0.35 and 1.76 for predicting no change", "least_change_taken_as_resolved": "0.95 eV"}, "conduction offset": {"bar": "missed, with a mean error in a change of 0.70 eV, against a bar of 0.35 and 1.42 for predicting no change", "least_change_taken_as_resolved": "0.95 eV"}}}, "known_limit": "Our DFT code often warns that a k-mesh, which is shifted off Γ, lacks the crystal's symmetry. For 107 bulk crystals with that warning, the HSE06 gaps were within 0.1 eV of VASP's. Its effect on the slabs is untested.", "warnings": ["Nothing tests how far the two crystals would react in time, or whether this interface could be grown. Other faces, endings or oxygen contents can give very different values."], "caution": "Some of these results are doubtful; see the notes after them.", "substrate": {"formula": "AgIn5Se8", "space_group": "P-42m", "lattice_lengths_A": [5.809, 5.809, 11.733], "face": "(001)", "cells_in_the_ending": 2, "outer_planes_before_relaxing": "Ag, Se₄ at 1.4 Å, In₄ at 2.9 Å", "on_the_relaxed_bare_face": "each element's outermost atom lies at a depth of 0.0 Å for Ag, 0.1 Å for Se and 1.7 Å for In", "hse06_gap_eV": 1.18, "r2scan_rvv10_gap_without_spin_orbit_coupling_eV": 0.64, "spin_orbit_coupling_included": true, "bare_ionisation_energy_eV": 6.03, "bare_electron_affinity_eV": 4.85}, "film": {"formula": "GaAs", "space_group": "F-43m", "lattice_lengths_A": [5.65, 5.65, 5.65], "face": "(110)", "cells_in_the_ending": 1, "outer_planes_before_relaxing": "GaAs, GaAs at 2.0 Å", "on_the_relaxed_bare_face": "each element's outermost atom lies at a depth of 0.0 Å for As and 0.7 Å for Ga", "note": "The lattice lengths are the unstrained crystal's, and the bare levels the strained film's.", "hse06_gap_eV": 1.31, "r2scan_rvv10_gap_without_spin_orbit_coupling_eV": 1.02, "spin_orbit_coupling_included": true, "bare_ionisation_energy_eV": 5.17, "bare_electron_affinity_eV": 3.86}, "fit": "3 cells of GaAs(110) on 2 of AgIn₅Se₈(001), with [001] along [010], in 67.5 Å² and 128 atoms; the film is strained by +2.8% and −3.1% in the plane and −0.4% along its normal", "values": {"valence_offset_eV": 0.3, "conduction_offset_eV": 0.42, "work_of_separation_J_per_m2": 0.28, "shortest_distance_across_A": 2.62, "interface_dipole_eV": -0.56, "alignment": "staggered (type II), with the lower conduction edge in AgIn₅Se₈ and the higher valence edge in GaAs"}, "standard_errors": {}, "definitions": {"valence_offset_eV": "The film's valence edge less the substrate's.", "conduction_offset_eV": "The film's conduction edge less the substrate's.", "work_of_separation_J_per_m2": "The energy to part the interface into two relaxed slabs, with the film still strained.", "shortest_distance_across_A": "The shortest distance between an atom of the substrate and one of the film.", "interface_dipole_eV": "How far joining raises the film's levels against the substrate's, from where a common vacuum level puts them."}, "search": ["the learned potential PET-MAD, with D3's dispersion, relaxed 32 placings, and has a work of separation of 0.27 J/m² for this one", "AgIn₅Se₈(001) is made neutral by a partly filled outer plane, and ends, before relaxing and in 2 cells of its face, in Ag, Se₄ at 1.4 Å, In₄ at 2.9 Å", "GaAs ends, before relaxing and in one cell of its face, in GaAs, GaAs at 2.0 Å"], "other_endings": [], "bonding": "shortest distance across 2.62 Å (As–Ag, the film's atom first); contacts within 1.17 times their covalent radii and 0.7 Å of both atoms' shortest: As–Ag 1.5 per nm² at 2.62 Å", "structure": {"cell_A": [[0.0, 5.809, 0.0], [-11.618, 0.0, 0.0], [0.0, 0.0, 60.48]], "symbols": "Ag Se Se Se Se In In In In Se Se Se Se In In Se Se Se Se In In In In Se Se Se Se Ag Ag Se Se Se Se In In In In Se Se Se Se In In Se Se Se Se In In In In Se Se Se Se Ag Ga As Ga As Ga As Ga As Ga As Ga As Ga As Ga As Ga As Ga As Ga As Ga As Ga As Ga As Ga As Ga As Ga As Ga As Ga As Ga As Ga As Ga As Ga As Ga As Ga As Ga As Ga As Ga As Ga As Ga As Ga As Ga As Ga As Ga As Ga As Ga As", "substrate_atoms": 56, "positions_from_the_learned_potential_A": [[-0.0, 0.0, 7.01], [-1.73, 1.73, 7.21], [-4.37, 4.37, 7.14], [-7.25, 1.46, 7.15], [-9.89, 4.08, 7.21], [-11.62, 2.91, 8.75], [-3.01, 5.8, 8.7], [-5.81, 2.91, 8.65], [-8.6, 0.02, 8.71], [-1.34, 4.53, 10.38], [-4.52, 1.35, 10.4], [-7.1, 4.46, 10.4], [-10.28, 1.29, 10.38], [-2.9, 2.9, 11.71], [-8.71, 2.9, 11.71], [-1.31, 1.31, 13.02], [-4.5, 4.5, 13.02], [-7.11, 1.31, 13.02], [-10.31, 4.5, 13.02], [-2.9, 0.0, 14.7], [0.0, 2.9, 14.7], [-8.71, 0.0, 14.7], [-5.81, 2.9, 14.7], [-1.6, 4.21, 16.22], [-4.21, 1.6, 16.22], [-7.41, 4.21, 16.22], [-10.02, 1.6, 16.22], [0.0, 0.0, 17.58], [-5.81, 0.0, 17.58], [-1.6, 1.6, 18.94], [-4.21, 4.21, 18.94], [-7.41, 1.6, 18.94], [-10.02, 4.21, 18.94], [0.0, 2.9, 20.46], [-2.9, 0.0, 20.46], [-5.81, 2.9, 20.46], [-8.71, 0.0, 20.46], [-1.31, 4.5, 22.14], [-4.5, 1.31, 22.14], [-7.11, 4.5, 22.14], [-10.31, 1.31, 22.14], [-2.9, 2.9, 23.45], [-8.71, 2.9, 23.45], [-1.31, 1.32, 24.74], [-4.47, 4.53, 24.8], [-7.14, 1.29, 24.8], [-10.29, 4.5, 24.75], [-2.8, 5.78, 26.47], [-0.02, 2.93, 26.42], [-8.79, 0.01, 26.49], [-5.8, 2.9, 26.41], [-1.42, 4.35, 28.01], [-4.07, 1.72, 27.91], [-7.49, 4.1, 27.98], [-10.2, 1.5, 27.94], [-5.77, 5.79, 28.67], [-5.6, 4.78, 52.78], [-3.66, 3.55, 53.47], [-3.66, 2.3, 51.33], [-5.6, 0.82, 51.23], [-5.59, 5.17, 49.24], [-3.66, 3.69, 49.28], [-3.66, 2.28, 47.27], [-5.59, 0.81, 47.27], [-5.59, 5.18, 45.28], [-3.66, 3.71, 45.28], [-3.66, 2.28, 43.29], [-5.59, 0.81, 43.29], [-5.59, 5.18, 41.3], [-3.66, 3.71, 41.3], [-3.66, 2.28, 39.31], [-5.59, 0.81, 39.31], [-5.59, 5.18, 37.32], [-3.66, 3.71, 37.32], [-3.64, 2.27, 35.35], [-5.59, 0.79, 35.33], [-5.6, 5.17, 33.3], [-3.64, 3.74, 33.36], [-3.61, 1.93, 31.79], [-5.6, 0.71, 31.23], [-9.47, 4.78, 52.78], [-7.54, 3.55, 53.47], [-7.53, 2.3, 51.33], [-9.47, 0.82, 51.23], [-9.47, 5.17, 49.24], [-7.53, 3.69, 49.28], [-7.53, 2.28, 47.27], [-9.47, 0.81, 47.27], [-9.47, 5.18, 45.28], [-7.53, 3.71, 45.28], [-7.53, 2.28, 43.29], [-9.47, 0.81, 43.29], [-9.47, 5.18, 41.3], [-7.53, 3.71, 41.3], [-7.53, 2.28, 39.31], [-9.47, 0.81, 39.31], [-9.47, 5.18, 37.32], [-7.53, 3.71, 37.32], [-7.53, 2.25, 35.36], [-9.48, 0.79, 35.34], [-9.47, 5.22, 33.28], [-7.55, 3.72, 33.39], [-7.59, 1.91, 31.82], [-9.47, 0.62, 31.13], [-1.73, 4.78, 52.78], [-11.41, 3.55, 53.47], [-11.4, 2.3, 51.33], [-1.72, 0.82, 51.23], [-1.72, 5.17, 49.24], [-11.4, 3.69, 49.28], [-11.4, 2.28, 47.27], [-1.72, 0.81, 47.27], [-1.72, 5.18, 45.28], [-11.4, 3.71, 45.28], [-11.4, 2.28, 43.29], [-1.72, 0.81, 43.29], [-1.72, 5.18, 41.3], [-11.4, 3.71, 41.3], [-11.4, 2.28, 39.31], [-1.72, 0.81, 39.31], [-1.72, 5.18, 37.32], [-11.4, 3.71, 37.32], [-11.41, 2.28, 35.34], [-1.71, 0.78, 35.31], [-1.71, 5.23, 33.22], [-11.4, 3.73, 33.34], [-11.41, 1.89, 31.76], [-1.73, 0.65, 31.06]], "relaxed_positions_A": [[-0.0, 0.0, 7.01], [-1.73, 1.73, 7.21], [-4.37, 4.37, 7.14], [-7.25, 1.46, 7.15], [-9.89, 4.08, 7.21], [-11.62, 2.91, 8.75], [-3.01, 5.8, 8.7], [-5.81, 2.91, 8.65], [-8.6, 0.02, 8.71], [-1.34, 4.53, 10.38], [-4.52, 1.35, 10.4], [-7.1, 4.46, 10.4], [-10.28, 1.29, 10.38], [-2.9, 2.9, 11.71], [-8.71, 2.9, 11.71], [-1.31, 1.31, 13.02], [-4.5, 4.5, 13.02], [-7.11, 1.31, 13.02], [-10.31, 4.5, 13.02], [-2.9, 0.0, 14.7], [0.0, 2.9, 14.7], [-8.71, 0.0, 14.7], [-5.81, 2.9, 14.7], [-1.6, 4.21, 16.22], [-4.21, 1.6, 16.22], [-7.41, 4.21, 16.22], [-10.02, 1.6, 16.22], [0.0, 0.0, 17.58], [-5.81, 0.0, 17.58], [-1.6, 1.6, 18.94], [-4.21, 4.21, 18.94], [-7.41, 1.6, 18.94], [-10.02, 4.21, 18.94], [0.0, 2.9, 20.46], [-2.9, 0.0, 20.46], [-5.81, 2.9, 20.46], [-8.71, 0.0, 20.46], [-1.31, 4.5, 22.14], [-4.5, 1.31, 22.14], [-7.11, 4.5, 22.14], [-10.31, 1.31, 22.14], [-2.9, 2.9, 23.45], [-8.71, 2.9, 23.45], [-1.29, 1.33, 24.73], [-4.47, 4.54, 24.78], [-7.14, 1.28, 24.79], [-10.3, 4.5, 24.74], [-2.79, 5.79, 26.45], [-0.01, 2.93, 26.44], [-8.78, 0.01, 26.48], [-5.81, 2.91, 26.39], [-1.4, 4.36, 28.01], [-4.09, 1.71, 27.89], [-7.48, 4.11, 27.96], [-10.2, 1.49, 27.96], [-5.78, 5.79, 28.73], [-5.6, 4.78, 52.77], [-3.67, 3.55, 53.46], [-3.66, 2.3, 51.33], [-5.6, 0.82, 51.22], [-5.59, 5.17, 49.23], [-3.66, 3.69, 49.27], [-3.66, 2.28, 47.26], [-5.59, 0.81, 47.26], [-5.59, 5.18, 45.27], [-3.66, 3.71, 45.27], [-3.66, 2.28, 43.28], [-5.59, 0.81, 43.28], [-5.59, 5.18, 41.3], [-3.66, 3.71, 41.3], [-3.66, 2.28, 39.31], [-5.59, 0.81, 39.31], [-5.59, 5.18, 37.32], [-3.66, 3.71, 37.32], [-3.64, 2.27, 35.34], [-5.59, 0.79, 35.32], [-5.6, 5.18, 33.3], [-3.64, 3.75, 33.35], [-3.6, 1.93, 31.77], [-5.6, 0.71, 31.25], [-9.47, 4.78, 52.77], [-7.54, 3.55, 53.46], [-7.53, 2.3, 51.33], [-9.47, 0.82, 51.22], [-9.47, 5.17, 49.23], [-7.53, 3.69, 49.27], [-7.53, 2.28, 47.26], [-9.47, 0.81, 47.26], [-9.47, 5.18, 45.27], [-7.53, 3.71, 45.27], [-7.53, 2.28, 43.28], [-9.47, 0.81, 43.28], [-9.47, 5.18, 41.3], [-7.53, 3.71, 41.3], [-7.53, 2.28, 39.31], [-9.47, 0.81, 39.31], [-9.47, 5.18, 37.32], [-7.53, 3.71, 37.32], [-7.54, 2.26, 35.36], [-9.48, 0.8, 35.32], [-9.47, 5.22, 33.28], [-7.55, 3.73, 33.38], [-7.6, 1.9, 31.82], [-9.46, 0.6, 31.13], [-1.73, 4.78, 52.77], [-11.41, 3.55, 53.46], [-11.4, 2.3, 51.33], [-1.72, 0.82, 51.22], [-1.72, 5.17, 49.23], [-11.4, 3.69, 49.27], [-11.4, 2.28, 47.26], [-1.72, 0.81, 47.26], [-1.72, 5.18, 45.27], [-11.4, 3.71, 45.27], [-11.4, 2.28, 43.28], [-1.72, 0.81, 43.28], [-1.72, 5.18, 41.3], [-11.4, 3.71, 41.3], [-11.4, 2.28, 39.31], [-1.72, 0.81, 39.31], [-1.72, 5.18, 37.32], [-11.4, 3.71, 37.32], [-11.41, 2.28, 35.33], [-1.71, 0.78, 35.3], [-1.71, 5.23, 33.22], [-11.4, 3.73, 33.33], [-11.4, 1.88, 31.75], [-1.72, 0.65, 31.06]], "largest_force_eV_per_A": 0.03}, "notes_on_the_results": {"warnings": ["AgIn₅Se₈'s bare levels, and so the dipole, are those of its partly filled plane, and may be far from a real surface's. So may the line-up, where the crystals hardly bond."]}, "run_times": ["structure search with the learned potential PET-MAD and D3 (128 atoms): 223 s on 16 vCPUs (Intel Xeon).", "r²SCAN+rVV10 potentials and edges of a bulk crystal in our DFT code, 2 runs (2 to 14 atoms): 7 to 9 s each on 16 vCPUs (AMD EPYC, Intel Xeon).", "HSE06 band edges of a bulk crystal in our DFT code, 2 runs (2 to 14 atoms): 11 to 17 s each on 16 vCPUs (AMD EPYC, Intel Xeon).", "r²SCAN+rVV10 relaxation of a slab in our DFT code, 3 runs (56 to 128 atoms): 39 to 407 s each on 16 vCPUs (AMD EPYC, Intel Xeon).", "r²SCAN+rVV10 single point of a slab in our DFT code, 3 runs (56 to 128 atoms): 37 to 305 s each on 16 vCPUs (AMD EPYC, Intel Xeon)."]}